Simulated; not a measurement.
{"formula": "Ag3Sb2F18", "space_group": "P2_1/c", "property": "band gap", "method": {"name": "HSE06, without phonons or spin–orbit coupling, but for the values that name the coupling", "program": "dft", "known_error": "We have no test on such magnets, and in our tests on 44 magnetic insulators of 3d metals HSE06 missed the measured gap by 0.7 eV on average."}, "notes": ["That is with the moments along c, and is only an estimate, since a magnet's band edges may be other states in the two methods.", "Coordinates of k are in the reciprocal axes of the conventional cell.", "The remaining notes are on the crystal's structure and ground state.", "r²SCAN+rVV10 can choose the wrong magnetic order, or give one to a crystal that really has none."], "values": {"band_gap_eV": 2.47, "gap_type": "direct", "valence_top_at": "zone-boundary point k = (0, 0.5, 0.5)", "conduction_bottom_at": "zone-boundary point k = (0, 0.5, 0.5)", "least_direct_gap_eV": 2.47, "band_gap_with_spin_orbit_eV": 2.44, "sizes_of_the_largest_moments_within_atomic_spheres_μB": {"Ag": 0.63}}, "structure": {"cell": {"a": 8.691, "b": 8.309, "c": 9.967, "beta": 120.62}, "sites": [["Ag", "2a", 0, 0, 0], ["Ag", "4e", 0.1766, 0.1686, 0.3694], ["Sb", "4e", 0.3569, 0.6307, 0.2184], ["F", "4e", 0.1066, 0.2103, 0.6889], ["F", "4e", 0.1443, 0.5215, 0.7437], ["F", "4e", 0.1558, 0.6337, 0.2444], ["F", "4e", 0.1945, 0.1365, 0.9865], ["F", "4e", 0.2116, 0.0222, 0.5435], ["F", "4e", 0.2395, 0.7082, 0.5652], ["F", "4e", 0.4461, 0.0486, 0.8481], ["F", "4e", 0.4646, 0.1159, 0.3338], ["F", "4e", 0.4818, 0.7198, 0.8793]], "relaxed_in": "r²SCAN+rVV10", "starting_structure": "a guess, made by putting other elements into another crystal's structure, and relaxing or resizing it with learned potentials"}, "ground_state": {"method": "r²SCAN+rVV10", "program": "dft", "energy_above_hull_meV_per_atom": 0, "band_gap_eV": 0.92, "band_gap_with_spin_orbit_eV": 0.88, "magnetic_order": "antiferromagnetic"}, "notes_on_the_results": {"notes": ["The valence bands are as high at Γ, to within 0.01 eV.", "The gap with spin–orbit coupling is HSE06's, less the 0.03 eV that the coupling takes from the gap in r²SCAN+rVV10 on this structure."]}, "run_times": {"this_property": ["HSE06 single point with band energies (46 atoms, 20 k-points, bands at 8 k-points, spin-polarised): 2.3 min on 32 vCPUs (AMD EPYC)."]}}